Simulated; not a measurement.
{"material": "amorphous As₅₂Te₄₈", "family": "chalcogenide glasses", "design": {"Ge": 0, "As": 52, "Sb": 0, "Si": 0, "Ga": 0, "chalcogens": {"Te": 100}}, "nominal_atomic_percent": {"As": 52, "Te": 48.0}, "method": "One small cell of this glass, which a learned potential quenched from the melt. r²SCAN-D3 in the DFT code relaxed the atoms without spin, in a cell whose volume the potential had set, and HSE06 was run on the result. A gap lies between a cell's highest filled and lowest empty levels at Γ. The gap without tail states leaves about four orbitals per hundred atoms out of each band. The formation energy is from the elements' crystals, with no correction. The quench is many orders of magnitude faster than any real melt's, and the glass has no hydrogen or pores, so a deposited film may be denser or lighter. This composition may crystallise or unmix when it is really melted. In tests r²SCAN-D3 lowered the potential's resting cells by 20 to 75 meV/atom, so the potential's structures are approximate.", "check_against_measurements": "None of these values has been checked against measurements.", "atoms_in_the_cell": {"As": 42, "Te": 39}, "shows_crystalline_order": false, "formation_energy_ev_per_atom": 0.117, "r2scan_gap_ev": 0.315, "r2scan_gap_without_tail_states_ev": 1.04, "hse06_gap_ev": 0.423, "hse06_gap_without_tail_states_ev": 1.359, "relaxation": {"converged": true, "steps": 17, "energy_change_ev": -2.719, "largest_force_left_ev_per_angstrom": 0.046}, "structure_from_the_learned_potential": {"cubic_cell_side_angstrom": 13.644, "positions_angstrom": {"As": [[8.852, 6.904, 2.099], [11.153, 1.433, 12.917], [2.471, 5.963, 13.317], [6.409, 5.033, 7.483], [1.933, 1.218, 6.584], [6.796, 7.121, 0.713], [2.547, 1.33, 12.281], [5.44, 8.415, 5.913], [0.584, 10.691, 2.288], [4.336, 3.316, 5.279], [4.304, 10.408, 6.94], [9.652, 2.878, 11.564], [0.875, 11.846, 6.676], [5.632, 7.297, 8.148], [13.3, 9.827, 0.149], [11.326, 3.62, 3.364], [13.104, 11.962, 12.464], [13.173, 12.91, 4.866], [3.474, 6.96, 5.492], [12.102, 3.713, 8.673], [9.317, 10.823, 4.922], [6.146, 2.097, 12.732], [11.747, 6.077, 3.816], [0.003, 5.395, 5.333], [7.58, 6.035, 12.214], [2.578, 3.602, 7.012], [3.445, 2.81, 9.188], [8.0, 3.825, 13.32], [7.913, 5.641, 4.08], [12.583, 3.101, 5.489], [9.622, 11.312, 7.338], [5.739, 3.759, 9.546], [2.603, 10.801, 5.153], [3.22, 6.759, 7.98], [1.276, 8.342, 2.764], [9.426, 13.291, 4.474], [3.578, 8.612, 1.867], [9.529, 1.457, 1.139], [0.468, 2.494, 11.584], [1.586, 8.542, 5.22], [9.776, 3.241, 7.73], [0.647, 1.592, 4.502]], "Te": [[11.411, 4.766, 11.014], [2.812, 11.632, 1.169], [6.492, 10.751, 2.896], [9.999, 8.727, 12.185], [8.801, 3.175, 4.048], [2.892, 8.511, 12.95], [1.512, 0.499, 0.935], [10.255, 5.296, 0.596], [8.703, 5.42, 8.757], [8.882, 1.481, 9.45], [12.313, 8.104, 10.77], [4.575, 11.839, 12.098], [7.558, 10.085, 10.468], [11.024, 13.313, 2.371], [0.246, 3.393, 0.993], [7.414, 12.756, 7.008], [9.837, 6.661, 5.566], [13.104, 10.694, 10.112], [6.105, 12.31, 9.549], [2.805, 9.254, 8.771], [10.576, 12.643, 12.125], [4.025, 5.875, 1.927], [13.594, 6.135, 0.552], [2.424, 12.888, 10.696], [11.703, 9.853, 4.26], [8.684, 8.961, 8.211], [12.691, 9.902, 7.002], [2.423, 3.742, 3.435], [12.863, 6.273, 7.667], [5.985, 13.624, 2.399], [7.013, 9.784, 0.353], [13.282, 1.273, 9.334], [4.149, 0.687, 5.238], [11.254, 0.258, 6.374], [7.586, 13.608, 13.591], [1.798, 4.482, 10.447], [5.117, 2.656, 1.418], [10.922, 9.449, 1.167], [5.157, 5.657, 11.27]]}}, "structure_relaxed_by_dft": {"cubic_cell_side_angstrom": 13.644, "positions_angstrom": {"As": [[8.797, 7.21, 2.139], [10.881, 1.333, 12.759], [2.84, 5.33, 13.609], [6.246, 5.057, 7.504], [1.761, 1.138, 7.099], [6.757, 7.22, 0.679], [2.762, 1.301, 12.551], [5.194, 8.405, 5.961], [0.693, 10.817, 1.966], [4.112, 3.426, 5.48], [4.069, 10.38, 6.955], [9.487, 2.974, 11.55], [0.733, 11.815, 6.471], [5.31, 7.252, 8.188], [0.118, 10.151, 13.241], [11.341, 3.611, 3.44], [12.968, 12.333, 12.216], [13.215, 13.062, 4.62], [3.244, 6.945, 5.585], [11.89, 3.812, 8.551], [9.228, 10.98, 4.993], [6.151, 2.168, 13.143], [11.829, 6.022, 3.8], [0.015, 5.376, 5.454], [7.678, 6.068, 12.303], [2.375, 3.51, 7.355], [3.39, 2.918, 9.532], [8.279, 3.998, 13.542], [8.006, 5.898, 4.112], [12.481, 3.164, 5.662], [9.785, 11.46, 7.364], [5.739, 3.783, 9.584], [2.499, 10.672, 5.085], [2.87, 6.779, 8.044], [1.195, 8.388, 2.482], [9.396, 13.371, 4.287], [3.551, 8.475, 1.832], [9.546, 1.258, 1.165], [0.554, 2.257, 11.812], [1.404, 8.454, 4.972], [9.573, 3.508, 7.535], [0.698, 1.687, 4.915]], "Te": [[11.456, 4.629, 11.088], [3.153, 11.678, 1.585], [7.368, 10.48, 2.7], [10.172, 9.198, 11.845], [8.722, 3.43, 3.759], [3.128, 7.903, 12.93], [1.759, 0.518, 1.232], [10.294, 5.71, 0.642], [8.494, 5.527, 8.779], [8.786, 1.418, 9.003], [12.399, 8.746, 10.268], [4.632, 11.406, 12.394], [7.422, 9.528, 10.116], [10.824, 12.87, 2.103], [13.415, 2.927, 0.638], [7.725, 13.193, 7.169], [10.022, 6.562, 5.628], [13.056, 11.48, 9.716], [6.425, 12.08, 10.269], [2.504, 9.254, 8.763], [10.307, 12.477, 11.976], [4.175, 5.86, 2.445], [0.377, 5.65, 0.803], [2.513, 12.74, 11.162], [11.533, 9.972, 4.096], [8.061, 9.352, 7.426], [12.523, 9.922, 6.713], [2.318, 3.876, 3.543], [12.647, 6.267, 7.754], [6.114, 13.501, 2.711], [7.276, 9.749, 0.002], [13.473, 1.009, 8.863], [4.51, 0.869, 5.315], [11.232, 0.225, 6.144], [7.431, 13.577, 0.053], [1.651, 4.483, 10.826], [5.146, 2.372, 1.847], [11.651, 8.989, 0.638], [5.235, 5.672, 11.312]]}}, "run_times": ["a learned potential's quench at 0.5 K/ps in LAMMPS, 4 melts to a run, 4 runs (400 atoms): 5,755 to 6,341 s each on 4 vCPUs (AMD EPYC).", "a learned potential's quench of 6 small cells in LAMMPS (81 atoms): 213 s on 4 vCPUs (AMD EPYC).", "r²SCAN-D3 relaxation, 6 runs (80 to 81 atoms): 143 to 924 s each on 16 vCPUs (AMD EPYC, Intel Xeon).", "r²SCAN-D3 single point, 6 runs (80 to 81 atoms): 12 to 24 s each on 16 vCPUs (Intel Xeon).", "HSE06 single point, 6 runs (80 to 81 atoms): 33 to 65 s each on 16 vCPUs (AMD EPYC, Intel Xeon)."]}